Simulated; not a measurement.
{"reaction": "Pt(CH3)3Cp + CH3OH → Pt(CH3O)(CH3)3 + CpH", "what": "Protolysis in the gas: the CH3O of CH3OH takes the place of Cp on Pt, and that leaves with its H.", "abbreviations": {"CpH": "cyclopentadiene, C5H6", "Cp": "cyclopentadienyl, C5H5"}, "about": "One reaction of two uncharged molecules in the gas. The first is a precursor for atomic layer or chemical vapour deposition, a fragment of one or the product of its earlier exchanges, and the other a co-reactant, etchant, by-product or radical that it may meet. Such reactions run where doses overlap, and are only analogues of those on a surface. The reaction was listed by rule, so the same pair may react faster in another way, and its molecules may never have been made. Each is taken as a monomer, though some, such as BH3 and many of Al's, dimerise. Formulas show which atoms are joined, and no multiple bonds.", "method": {"program": "PySCF 2.15.1, in Gaussian basis sets with density fitting. Elements beyond Kr have scalar-relativistic core potentials, and lighter ones no relativity.", "search": "The learned potential OrbMol-v2 searched each molecule's shapes, conformers and spins. It sought the path from random guesses with the bonds half made, and by drawing the free molecules together, and followed each saddle down on both sides. Isomers of one complex are taken to interconvert freely.", "structures": "The lowest few forms of each molecule and the lowest path's saddles were relaxed in ωB97X-D3(BJ), in def2-TZVP with def2-SVP on C and H. So were that path's intermediates, and the reactants' complex and the deepest one where the potential binds them by over 34 kJ/mol, in one whole spin. That functional also gave the harmonic vibrations (by finite differences), the dipoles, the Mayer bond orders and the Hirshfeld charges, whose free atoms are spherical, spin-restricted Hartree–Fock ones.", "energies": "Single points on those structures in def2-TZVPD, with no counterpoise correction. ωB97M-V is the main method, and each molecule has the spin that is lowest in it. Open shells are unrestricted, and so is a singlet saddle, pair's complex or molecule with a partly filled d shell, where ωB97X-D3(BJ) finds that lower. Those states were tested for stability only in that functional, from which the others start. The d⁰ molecules of Cr, Ru and Os were tested too, unless a doubt says otherwise, but are taken as open shells only where all four functionals prefer that by 8 kJ/mol or more, since exact exchange favours it. Other singlet molecules are restricted and untested. r²SCAN has no exact exchange, and usually puts barriers too low. Spin–orbit coupling is left out, but for the levels of free O, OH and halogen atoms, which are from separate first-order PBE0 runs in our DFT code.", "thermal_terms": "Ideal gases at 1 bar, of rigid rotors with unscaled harmonic vibrations, each in one conformer. The entropy of modes under about 100 cm⁻¹ is damped by Grimme's formula. All the methods share these terms.", "rates": "Transition-state theory from the free reactants over each saddle, with Eckart's tunnelling. That is in series with their meeting, as hard spheres 5 Å across, and with the products' parting, by detailed balance with such a meeting (or for a single product, with its falling apart at kT/h). They're forward rates, in the limit of high pressure, with any complex in a steady state. An error of 10 kJ/mol changes one eightfold at 300 °C. The shared entropies' error can be tenfold too, and isn't in the spread."}, "known_errors": ["Against measurements on small molecules, ωB97M-V missed three of our five marks. Its reaction enthalpies are off by 7 kJ/mol on average (8%) in 27 cases with no transition metal, which passed, and by 20 (24%) in 14 with one, which missed. Its 16 rates of abstraction are off threefold on average, which passed. Its 12 other rates are off twentyfold, and their changes between like cases by 106%, which missed. The worst are its only two of transition metals: Ti(NMe2)4 with NH3 is ten million times too slow, for no known reason, and Fe(CO)4 with H2, which changes spin, 20,000 times too fast. Its 20 activation energies are off by 7 kJ/mol (42%), which missed. In that order CCSD(T), which lacks that Ti case, is off by 6%, 16%, elevenfold, eightfold and 21%. Four more cases have no calculated rate. Nearly all the rates are of silanes and germanes, and none is of Mo, W, Ru, Rh or Ir, nor of an exchange between centres, a silylation, an addition to an oxo or a transfer of O.", "In 47 random cases with a rate, most of them small, a separate search from other random starts gave one over ten times higher in 1 (2%), by 300,000 times, and over ten times lower in 2.", "DFT refines only the potential's lowest saddle for a stage, unless that fails. "], "molecules": {"Pt(CH3)3Cp": {"spin": "singlet", "reacting_bonds": ["Pt–C 2.32 Å, order 0.29; summed over that group's 5 donor atoms, 1.37"], "charges_e": ["Pt +0.49"], "dipole_D": 1.34, "symmetry_number": 1}, "CH3OH": {"spin": "singlet", "reacting_bonds": ["H–O 0.96 Å, order 0.98"], "dipole_D": 1.78, "symmetry_number": 1}, "Pt(CH3O)(CH3)3": {"spin": "singlet", "reacting_bonds": ["Pt–O 1.96 Å, order 0.69"], "charges_e": ["Pt +0.53"], "dipole_D": 1.96, "symmetry_number": 1}, "CpH": {"spin": "singlet", "reacting_bonds": ["H–C 1.11 Å, order 0.92"], "dipole_D": 0.49, "symmetry_number": 2}}, "reaction_enthalpy_at_298_K_kJ_mol": {"ωB97M-V": 148.5, "PW6B95-D3(BJ)": 145.1, "PBE0-D3(BJ)": 143.6, "r²SCAN-D4": 125.8, "range": "22.7 kJ/mol, 16% of their mean size", "signs": "agree"}, "of_which_zero_point_kJ_mol": -3.3, "reaction_entropy_at_298_K_J_mol_K": 14.0, "ωB97M-V_reaction_free_energy_at_1_bar_kJ_mol": {"100 °C": 143.3, "200 °C": 142.0, "300 °C": 140.9, "400 °C": 139.7}, "paths": [{"whole_spin": "singlet", "tries": 128, "path": "The lowest found. A lower one may exist.", "stages": [{"saddle_between": "the reactants' complex and the products' complex, by descents on the potential, whose saddle is like this one", "imaginary_mode_cm-1": "476i", "enthalpy_over_the_free_reactants_at_298_K_kJ_mol": {"ωB97M-V": 91.3, "PW6B95-D3(BJ)": 92.3, "PBE0-D3(BJ)": 80.0, "r²SCAN-D4": 57.3, "range": "35.0 kJ/mol, 44% of their mean size", "signs": "agree"}, "of_which_zero_point_kJ_mol": -2.8, "entropy_at_298_K_J_mol_K": -183.3, "parting": ["Pt–C 2.43 Å, order 0.27; summed over that group's 5 donor atoms, 0.62", "H–O 1.46 Å, order 0.21"], "forming": ["Pt–O 2.10 Å, order 0.42", "H–C 1.21 Å, order 0.68"], "charge_on_the_first_reactants_atoms_e": 0.19, "structure_Å": "Pt 0.00 0.00 0.00; C 0.80 1.53 -1.05; H 0.43 2.51 -0.72; H 1.89 1.51 -0.98; H 0.50 1.36 -2.10; C 1.18 0.60 1.51; H 0.74 0.20 2.43; H 1.25 1.70 1.57; H 2.17 0.16 1.32; C -1.43 1.29 0.71; H -1.71 1.03 1.75; H -2.34 1.24 0.09; H -1.08 2.33 0.72; C -2.00 -1.61 -0.88; H -2.74 -0.98 -1.38; C -1.20 -2.56 -1.46; H -1.17 -2.79 -2.53; C -0.31 -3.15 -0.45; H -0.03 -4.21 -0.50; C -0.74 -2.55 0.82; H -0.34 -2.80 1.80; C -1.73 -1.61 0.57; H -2.30 -1.07 1.32; C 2.05 -1.14 -1.98; H 1.27 -1.13 -2.77; H 2.65 -0.22 -2.08; H 2.73 -1.99 -2.19; O 1.51 -1.28 -0.69; H 0.71 -2.50 -0.64"}], "lowest_complexes_found": [{"what": "the products' complex", "enthalpy_over_the_free_reactants_at_298_K_kJ_mol": {"ωB97M-V": 70.1, "PW6B95-D3(BJ)": 75.1, "PBE0-D3(BJ)": 70.5, "r²SCAN-D4": 49.5, "range": "25.6 kJ/mol, 39% of their mean size", "signs": "agree"}, "entropy_at_298_K_J_mol_K": -180.6, "parting": ["Pt–C 2.47 Å, order 0.24; summed over that group's 5 donor atoms, 0.49", "H–O 4.88 Å, order 0.00"], "forming": ["Pt–O 2.00 Å, order 0.63", "H–C 1.11 Å, order 0.91"], "charge_on_the_first_reactants_atoms_e": 0.26}]}], "rates": {"°C": [100, 200, 300, 400], "log10_rate_constant_cm3_per_molecule_and_s": {"ωB97M-V": [-29.6, -26.0, -24.0, -22.6], "PW6B95-D3(BJ)": [-29.3, -26.0, -24.1, -22.7], "PBE0-D3(BJ)": [-28.9, -24.9, -23.0, -21.7], "r²SCAN-D4": [-26.4, -22.8, -20.9, -20.0], "range": [3.2, 3.2, 3.2, 2.7]}, "ωB97M-V_log10_chance_per_collision": [-20.3, -16.6, -14.7, -13.3], "ωB97M-V_limited_at_300_°C_by": "a saddle", "ωB97M-V_tunnelling_factor_at_the_highest_saddle": [1.0, 1.0, 1.0, 1.0]}, "run_times": ["search over shapes, conformers and spins, with the learned potential OrbMol-v2, 4 runs (6 to 23 atoms): 12 to 211 s each on 4 vCPUs (AMD EPYC, Intel Xeon).", "ωB97X-D3(BJ) relaxations and vibrations, and single points in four functionals, in PySCF, 2 runs (18 to 23 atoms): 810 to 1,538 s each on 8 vCPUs (AMD EPYC).", "ωB97X-D3(BJ) relaxations and vibrations, and single points in four functionals, in PySCF, 2 runs (6 to 11 atoms): 31 to 154 s each on 4 vCPUs (AMD EPYC).", "search for a reaction's path, with the learned potential OrbMol-v2, 2 runs (29 atoms): 1,181 to 1,986 s each on 16 vCPUs (AMD EPYC).", "ωB97X-D3(BJ) saddle search and vibrations, and single points in four functionals, in PySCF (29 atoms): 4,034 s on 8 vCPUs (Intel Xeon).", "ωB97X-D3(BJ) relaxation of a complex, its vibrations, and single points in four functionals, in PySCF (29 atoms): 4,373 s on 8 vCPUs (AMD EPYC)."]}